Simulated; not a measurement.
{"material": "amorphous As₃₄Ge₁₅Te₅₁", "family": "chalcogenide glasses", "design": {"Ge": 15, "As": 34, "Sb": 0, "Si": 0, "Ga": 0, "chalcogens": {"Te": 100}}, "nominal_atomic_percent": {"As": 34, "Ge": 15, "Te": 51.0}, "method": "One small cell of this glass, which a learned potential quenched from the melt. r²SCAN-D3 in the DFT code relaxed the atoms without spin, in a cell whose volume the potential had set, and HSE06 was run on the result. A gap lies between a cell's highest filled and lowest empty levels at Γ. The gap without tail states leaves about four orbitals per hundred atoms out of each band. The formation energy is from the elements' crystals, with no correction. The quench is many orders of magnitude faster than any real melt's, and the glass has no hydrogen or pores, so a deposited film may be denser or lighter. This composition may crystallise or unmix when it is really melted. In tests r²SCAN-D3 lowered the potential's resting cells by 20 to 75 meV/atom, so the potential's structures are approximate.", "check_against_measurements": "None of these values has been checked against measurements.", "atoms_in_the_cell": {"As": 28, "Ge": 12, "Te": 41}, "shows_crystalline_order": false, "formation_energy_ev_per_atom": 0.082, "r2scan_gap_ev": 0.799, "r2scan_gap_without_tail_states_ev": 1.14, "hse06_gap_ev": 1.12, "hse06_gap_without_tail_states_ev": 1.505, "relaxation": {"converged": true, "steps": 23, "energy_change_ev": -2.854, "largest_force_left_ev_per_angstrom": 0.031}, "structure_from_the_learned_potential": {"cubic_cell_side_angstrom": 13.804, "positions_angstrom": {"As": [[3.883, 1.676, 9.067], [0.373, 1.47, 5.689], [4.578, 8.885, 11.173], [5.608, 4.178, 0.351], [8.763, 5.061, 4.564], [12.285, 9.431, 1.295], [6.844, 6.659, 4.566], [9.54, 4.824, 0.207], [9.623, 9.795, 3.721], [9.987, 6.711, 1.85], [0.979, 3.613, 13.28], [5.242, 10.554, 12.925], [0.358, 9.98, 11.491], [9.101, 11.279, 7.389], [0.989, 12.981, 9.914], [4.701, 10.871, 5.505], [12.045, 5.63, 11.694], [7.578, 9.856, 2.342], [10.445, 8.375, 0.007], [9.247, 13.702, 2.033], [12.034, 11.177, 11.836], [6.078, 2.547, 12.341], [2.984, 10.422, 0.154], [12.66, 13.464, 11.097], [7.412, 3.388, 10.374], [12.327, 11.76, 0.396], [8.603, 10.046, 0.085], [13.032, 0.99, 3.515]], "Ge": [[13.017, 8.68, 9.709], [10.073, 1.69, 6.505], [12.38, 4.724, 4.562], [13.577, 12.396, 7.763], [1.645, 7.405, 2.826], [9.759, 12.263, 3.947], [9.894, 12.124, 0.3], [3.777, 2.46, 11.419], [6.755, 0.181, 12.966], [10.039, 6.302, 10.389], [9.777, 5.016, 8.109], [3.196, 10.469, 3.567]], "Te": [[7.948, 3.507, 6.57], [3.918, 4.055, 7.939], [4.95, 4.847, 4.039], [13.649, 6.152, 9.687], [4.025, 8.897, 7.107], [8.036, 6.317, 12.107], [3.032, 12.426, 1.859], [2.988, 6.483, 5.052], [13.014, 5.823, 2.257], [4.203, 2.35, 1.671], [4.825, 12.773, 11.633], [3.056, 12.614, 6.622], [7.029, 11.517, 9.017], [7.271, 7.233, 1.967], [1.126, 1.658, 9.068], [6.88, 1.232, 8.987], [12.279, 12.532, 4.633], [8.178, 9.276, 5.85], [11.453, 2.765, 0.392], [2.796, 0.863, 4.794], [1.973, 1.204, 12.833], [6.692, 13.311, 1.712], [5.76, 5.309, 9.566], [3.424, 10.425, 9.369], [10.74, 6.414, 5.914], [1.777, 3.875, 1.979], [9.094, 13.416, 11.973], [11.563, 3.067, 11.399], [10.394, 8.8, 9.706], [0.207, 8.225, 13.467], [7.025, 8.944, 10.126], [11.716, 3.226, 8.133], [4.021, 8.606, 1.823], [13.518, 9.74, 7.417], [8.127, 13.167, 5.778], [0.795, 9.627, 4.038], [10.907, 2.515, 3.943], [0.766, 4.078, 5.823], [7.793, 3.533, 1.677], [11.251, 13.2, 8.876], [2.902, 4.854, 11.946]]}}, "structure_relaxed_by_dft": {"cubic_cell_side_angstrom": 13.804, "positions_angstrom": {"As": [[3.909, 1.869, 9.174], [0.279, 1.293, 5.876], [4.934, 8.968, 11.318], [5.5, 4.326, 1.843], [8.897, 5.056, 4.443], [12.271, 9.461, 1.189], [6.957, 6.563, 4.602], [9.364, 4.615, 0.569], [9.536, 9.845, 3.675], [10.095, 6.623, 2.029], [1.096, 3.547, 13.296], [5.078, 10.969, 12.833], [0.291, 10.012, 11.342], [8.521, 11.583, 7.021], [1.042, 13.018, 9.849], [4.652, 10.687, 5.707], [11.905, 5.67, 11.545], [7.504, 9.901, 2.319], [10.417, 8.234, 0.059], [9.208, 13.713, 1.724], [11.953, 11.15, 11.627], [6.354, 2.745, 12.591], [2.774, 10.87, 13.783], [12.59, 13.417, 10.793], [7.659, 3.463, 10.608], [12.22, 11.729, 0.205], [8.505, 9.823, 0.061], [12.991, 0.96, 3.623]], "Ge": [[13.157, 8.615, 9.506], [9.794, 1.262, 7.422], [12.426, 4.696, 4.722], [0.137, 12.426, 7.537], [2.075, 7.117, 1.86], [9.501, 12.355, 3.733], [9.764, 11.974, 0.125], [4.054, 2.592, 11.6], [6.816, 0.339, 12.656], [10.017, 6.416, 10.123], [10.04, 4.973, 7.987], [3.06, 10.475, 3.619]], "Te": [[7.969, 3.916, 6.664], [4.007, 4.19, 8.04], [5.105, 4.629, 4.431], [13.789, 6.078, 9.731], [3.943, 8.505, 7.085], [8.008, 6.723, 11.733], [2.679, 12.588, 2.023], [2.923, 6.856, 4.412], [12.769, 6.02, 2.47], [4.111, 2.095, 1.93], [4.83, 13.041, 11.317], [3.327, 12.573, 7.049], [6.396, 11.602, 8.503], [7.076, 7.294, 2.046], [1.275, 1.749, 9.083], [7.439, 1.404, 9.045], [11.98, 12.502, 4.576], [8.099, 9.304, 5.787], [11.359, 3.005, 0.652], [2.732, 0.65, 5.085], [2.17, 1.181, 12.772], [6.616, 13.4, 1.404], [5.933, 5.394, 9.852], [3.126, 9.606, 9.496], [11.152, 6.527, 6.151], [1.73, 3.519, 2.063], [9.072, 13.252, 11.714], [11.372, 3.076, 11.533], [10.546, 8.784, 9.208], [0.147, 8.279, 13.323], [7.248, 9.372, 10.12], [11.613, 2.948, 8.444], [4.024, 9.098, 1.502], [0.141, 9.751, 7.311], [7.564, 13.239, 5.224], [0.922, 8.861, 3.76], [10.994, 2.49, 4.387], [0.878, 3.914, 5.757], [7.901, 3.335, 2.462], [11.284, 12.873, 8.529], [3.091, 4.921, 12.207]]}}, "run_times": ["a learned potential's quench at 0.5 K/ps in LAMMPS, 4 melts to a run, 4 runs (400 atoms): 5,594 to 6,909 s each on 4 vCPUs (AMD EPYC).", "a learned potential's quench of 6 small cells in LAMMPS (82 atoms): 237 s on 4 vCPUs (AMD EPYC).", "r²SCAN-D3 relaxation, 6 runs (78 to 82 atoms): 139 to 292 s each on 16 vCPUs (AMD EPYC).", "r²SCAN-D3 single point, 6 runs (78 to 82 atoms): 9 to 36 s each on 16 vCPUs (AMD EPYC, Intel Xeon).", "HSE06 single point, 6 runs (78 to 82 atoms): 24 to 46 s each on 16 vCPUs (AMD EPYC, Intel Xeon)."]}